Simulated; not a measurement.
{"series": "A film of a polar (Pca2₁) fluorite-type crystal (001), 8 cation planes thick, at the polar bulk's lattice, between IrAl(110) electrodes, polarised upwards, with one O moved from the film's outermost layer into the electrode at the bottom face", "what_changes": "the film", "about": "These values are gathered from the members' own records, and the series may have further members that aren't given here. A pair of members is compared in the methods that have both. The methods disagree on it if two put it in opposite orders, each by more than any stated margin, and it's otherwise too close to tell if one is within that margin. Signs are counted likewise. A percentage is null where the mean size is within the margin. Agreement between methods doesn't show that they're right.", "quantities": [{"quantity": "the energy to make the defect, in eV", "methods_and_checks": ["Each is a shorted, periodic stack at 0 K, relaxed in r²SCAN+rVV10 in VASP from one domain, with interfaces that the learned potential PET-MAD proposed. The other methods are single points on that structure. The electrodes are strained onto the film, by amounts and in cells that can differ between members. An alloy is one ordered arrangement. A stack with an electrode of pure Fe, Co or Ni has collinear spin, and any other has no spin, even if it's magnetic. A defect can trade electrons with the electrodes, and a charged one is then a sheet of charge, which can cost more than a dilute one would. Against measurements of which electrode takes more oxygen from Hf₀.₅Zr₀.₅O₂, three of four pairs are in the right order, which just misses our mark. TiN rightly comes before RuO₂, Mo and Pt, but W wrongly comes after Pt, by 0.3 eV (9%). Faces of nearly the same energy can have very different barriers, and the search can miss a lower one. Between HfO₂, Hf₀.₅Zr₀.₅O₂ and ZrO₂ on one electrode, beyond the usual shift between those films, 30% of the barriers differed by over 0.25 eV (14% of their mean), and the worst by 2.5 eV, which can reverse the change on switching. So such a difference may come from the face that was found, and not from the film or electrode."], "members": [{"member": "HfO₂", "note": "There is one in 79 Å², and the emptied site is -1.4 Å above the bottom cation plane and the atom is -5.1 Å above the bottom cation plane. Its cell has 79 Å², with an electrode strained by up to 3%. It has doubts on a distorted electrode and the k-mesh.", "r²SCAN+rVV10": 3.6, "PBEsol": 3.25, "LDA": 3.02, "RPBE": 3.69}, {"member": "Hf₀.₅Zr₀.₅O₂", "note": "There is one in 79 Å², and the emptied site is -1.4 Å above the bottom cation plane and the atom is -3.4 Å above the bottom cation plane. Its cell has 79 Å², with an electrode strained by up to 3%.", "r²SCAN+rVV10": 3.03, "PBEsol": 2.77, "LDA": 2.6, "RPBE": 3.11}, {"member": "ZrO₂", "note": "There is one in 80 Å², and the emptied site is -1.3 Å above the bottom cation plane and the atom is -3.3 Å above the bottom cation plane. Its cell has 80 Å², with an electrode strained by up to 4%. It has doubts on a distorted electrode.", "r²SCAN+rVV10": 2.42, "PBEsol": 2.29, "LDA": 2.14, "RPBE": 2.6}], "agreement": {"margin": 0.05, "all methods": {"on_each_member's_sign": {"agree": 3, "disagree": 0}, "on_each_pair's_order": {"agree": 3, "disagree": 0}}, "PBEsol against r²SCAN+rVV10": {"on_each_member's_sign": {"agree": 3, "disagree": 0}, "on_each_pair's_order": {"agree": 3, "disagree": 0}, "mean_difference": -0.247, "mean_absolute_difference_as_percent_of_the_mean_size": 8.2, "mean_absolute_difference_in_changes_between_members_as_percent_of_their_mean_size": 18.6}, "LDA against r²SCAN+rVV10": {"on_each_member's_sign": {"agree": 3, "disagree": 0}, "on_each_pair's_order": {"agree": 3, "disagree": 0}, "mean_difference": -0.43, "mean_absolute_difference_as_percent_of_the_mean_size": 14.3, "mean_absolute_difference_in_changes_between_members_as_percent_of_their_mean_size": 25.4}, "RPBE against r²SCAN+rVV10": {"on_each_member's_sign": {"agree": 3, "disagree": 0}, "on_each_pair's_order": {"agree": 3, "disagree": 0}, "mean_difference": 0.117, "mean_absolute_difference_as_percent_of_the_mean_size": 3.9, "mean_absolute_difference_in_changes_between_members_as_percent_of_their_mean_size": 8.5}}}]}